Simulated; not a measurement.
{"formula": "Fr2NaLuI6", "space_group": "Fm-3m", "property": "effective masses", "method": {"name": "r²SCAN+rVV10 without spin–orbit coupling or phonons, as the bare bands' conductivity masses, averaged over each edge's carriers at 300 K", "program": "The DFT code and BoltzTraP2 26.3.1", "known_error": "In our tests against HSE06 with spin–orbit coupling, r²SCAN's mean masses were 8% off for the electrons of 12 semiconductors and 13% off for the holes of nine, which were mostly too light."}, "notes": ["The distance to the next band is the least at one k-point, among the states within 0.1 eV of the edge.", "Spin–orbit coupling on its heavy atoms can change the masses markedly.", "Spin–orbit coupling splits a degenerate valence top, and in our tests on nine cubic crystals made the holes' density-of-states mass 1.8 times lighter.", "The remaining notes are on the crystal's structure and ground state.", "Nearly all the compounds of Fr from which the hull is built are copies of like elements' compounds, so a missing competing phase is likelier than usual.", "The gap of a halide in r²SCAN+rVV10 is typically 25 to 35% too narrow, by our tests.", "With spin–orbit coupling a gap in r²SCAN+rVV10 is usually too narrow, so it needn't be nearer the real one than the gap without."], "structure": {"cell": {"a": 12.049}, "sites": [["Fr", "8c", 0.25, 0.25, 0.25], ["Na", "4a", 0, 0, 0], ["Lu", "4b", 0.5, 0.5, 0.5], ["I", "24e", 0.2554, 0, 0]], "relaxed_in": "r²SCAN+rVV10", "starting_structure": "a guess, made by putting other elements into another crystal's structure, with its cell estimated from like compounds, by learned potentials and a fit to DFT's volumes"}, "values": {"electron_mass_mₑ": 1.2, "electron_density_of_states_mass_mₑ": 4.0, "effective_density_of_conduction_states_at_300_K_per_cm3": 2e+20, "conduction_bottom_at": "Γ", "distance_to_the_next_conduction_band_eV": 0.0, "hole_mass_mₑ": 1.3, "hole_density_of_states_mass_mₑ": 5.3, "effective_density_of_valence_states_at_300_K_per_cm3": 3e+20, "valence_top_at": "Γ", "distance_to_the_next_valence_band_eV": 0.0}, "ground_state": {"method": "r²SCAN+rVV10", "program": "dft", "energy_above_hull_meV_per_atom": 4, "magnetic_order": "none"}, "notes_on_the_results": {"notes": ["Three bands meet at the conduction bottom, to within 5 meV.", "Three bands meet at the valence top, to within 5 meV."]}, "run_times": {"this_property": ["r²SCAN+rVV10 single point with band energies, 2 runs (10 atoms, 3×3×3 k-mesh): 24 s (bands at 2 k-points) and 32 s (bands at 10 k-points) on 4 vCPUs (Intel Xeon).", "r²SCAN+rVV10 single point with band energies, 5 runs (10 atoms, 3×3×3 k-mesh): from 25 s (bands at 43 k-points) to 99 s (bands at 320 k-points) on 16 vCPUs (Intel Xeon), summing to 4.3 min.", "BoltzTraP2, band interpolation and Boltzmann transport (10 atoms, 10 bands, 240 irreducible k-points): 7 s on 4 vCPUs (Intel Xeon).", "Together these used 73 vCPU-minutes."]}}